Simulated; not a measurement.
{"material": "P6₃mc AlN(11-20) on P31c Si₃N₄(10-10)", "family": "junctions of semiconductors and insulators", "design": {"substrate": "Si3N4 P31c", "film": "AlN", "fit": 1}, "method": "One abrupt interface between two stoichiometric slabs in vacuum, at 0 K, with the film strained to the substrate. Indices are on the axes of each space group's standard setting. Each crystal was relaxed beforehand in r²SCAN+rVV10 in VASP. The learned potential PET-MAD ranked its faces and endings, and with D3 chose the arrangement, and but for magnetic metals and some other magnets set the film's thinning and inner displacements and each slab's far face, which DFT holds as they are. r²SCAN+rVV10 in our DFT code (PAW, 480 eV, dipole correction) relaxed up to 6 Å on each side of the interface, and the same atoms of each slab alone, for up to three pairs of endings. The values are those of the pair with the highest work of separation less the cost of its two cuts, which is the potential's less what the bare slabs gain in DFT. Band edges are those of the unstrained bulk crystals in HSE06, plus any spin–orbit shift from r²SCAN in VASP, lined up by the atoms' potentials in each slab's middle, and followed to the interface along any field there.", "check_against_measurements": {"summary": "The valence offsets were compared with published measurements on 103 pairs, whatever face was measured, and the conduction offsets on 40, many of them derived from measured gaps. They were 0.91 and 0.93 eV off (root mean square). Half of the valence offsets were within 0.38 eV, but 19 missed by over 1 eV, and the worst by 3.9 eV. Sorted afterwards, those with a face that is said to be made neutral by a partly filled plane, or with a warning of a field, did no better than predicting no change, and those with a gap of over 6 eV were about 1.2 eV off. The work and the dipole are unchecked. About a fifth of the library was added after this comparison: most of its magnets, ordered alloys and semimetals, every crystal of over 24 atoms, and those with Pr, Nd or a noble gas.", "properties": {"valence offset": {"bar": "missed, with a mean error in a change of 0.92 eV, against a bar of 0.35 and 1.76 for predicting no change", "least_change_taken_as_resolved": "0.95 eV"}, "conduction offset": {"bar": "missed, with a mean error in a change of 0.70 eV, against a bar of 0.35 and 1.42 for predicting no change", "least_change_taken_as_resolved": "0.95 eV"}}}, "warnings": ["Only those faces of Si₃N₄ that have small cells were tried, so it may have one of lower energy.", "Nothing tests how far the two crystals would react in time, or whether this interface could be grown. Other faces, endings or oxygen contents can give very different values."], "caution": "Some of these results are doubtful; see the notes after them.", "substrate": {"formula": "Si3N4", "space_group": "P31c", "lattice_lengths_A": [7.744, 7.744, 5.614], "face": "(10-10)", "cells_in_the_ending": 1, "outer_planes_before_relaxing": "N₂, Si₂N at 0.5 Å, Si at 1.1 Å, Si at 1.7 Å (the cut goes through a plane of N₄, and leaves it partly filled, with N₂)", "on_the_relaxed_bare_face": "each element's outermost atom lies at a depth of 0.0 Å for N and 0.7 Å for Si", "hse06_gap_eV": 6.14, "r2scan_rvv10_gap_without_spin_orbit_coupling_eV": 5.31, "spin_orbit_coupling_included": false, "bare_ionisation_energy_eV": 8.44, "bare_electron_affinity_eV": 2.29}, "film": {"formula": "AlN", "space_group": "P6_3mc", "lattice_lengths_A": [3.102, 3.102, 4.972], "face": "(11-20)", "cells_in_the_ending": 1, "outer_planes_before_relaxing": "Al₂N₂, Al₂N₂ at 1.6 Å", "on_the_relaxed_bare_face": "each element's outermost atom lies at a depth of 0.0 Å for N and 0.2 Å for Al", "note": "The lattice lengths are the unstrained crystal's, and the bare levels the strained film's.", "hse06_gap_eV": 5.64, "r2scan_rvv10_gap_without_spin_orbit_coupling_eV": 4.88, "spin_orbit_coupling_included": false, "bare_ionisation_energy_eV": 7.09, "bare_electron_affinity_eV": 1.44}, "fit": "3 cells of AlN(11-20) on 2 of Si₃N₄(10-10), with [1-100] along [0001], in 86.9 Å² and 312 atoms; the film is strained by +4.5% and +3.8% in the plane and −1.7% along its normal", "values": {"valence_offset_eV": -0.79, "conduction_offset_eV": -1.29, "work_of_separation_J_per_m2": 2.51, "shortest_distance_across_A": 1.52, "interface_dipole_eV": -2.14, "alignment": "staggered (type II), with the lower conduction edge in AlN and the higher valence edge in Si₃N₄"}, "standard_errors": {"work_of_separation_J_per_m2": 0.18, "valence_offset_eV": 0.46, "conduction_offset_eV": 0.46, "interface_dipole_eV": 0.43, "shortest_distance_across_A": 0.08}, "definitions": {"valence_offset_eV": "The film's valence edge less the substrate's.", "conduction_offset_eV": "The film's conduction edge less the substrate's.", "work_of_separation_J_per_m2": "The energy to part the interface into two relaxed slabs, with the film still strained.", "shortest_distance_across_A": "The shortest distance between an atom of the substrate and one of the film.", "interface_dipole_eV": "How far joining raises the film's levels against the substrate's, from where a common vacuum level puts them.", "standard_errors": "Rough allowances for tied endings, a field in a slab, charge in r²SCAN's bands or a semimetal's gap on the k-mesh. They aren't statistical, and leave out the method's own error."}, "search": ["the learned potential PET-MAD, with D3's dispersion, relaxed 32 placings of 2 pairs of endings, and has a work of separation of 2.51 J/m² for this one", "Si₃N₄ ends, before relaxing and in one cell of its face, in N₂, Si₂N at 0.5 Å, Si at 1.1 Å, Si at 1.7 Å (the cut goes through a plane of N₄, and leaves it partly filled, with N₂)", "AlN ends, before relaxing and in one cell of its face, in Al₂N₂, Al₂N₂ at 1.6 Å"], "other_endings": ["in the same DFT with Si₃N₄ ending in Si, SiN at 0.7 Å, N₄ at 1.2 Å, Si at 1.7 Å (the cut goes through a plane of Si₂, and leaves it partly filled, with Si), which ranks 0.14 J/m² behind: valence offset −1.71 eV, conduction offset −2.21 eV, dipole −1.29 eV and work of separation 2.15 J/m², with a bare ionisation energy of 6.66 eV for Si₃N₄ and N–Si nearest across (its joined cell's furthest atom, of Si, moved 1.43 Å; less sure, for states deep in a bare slab's gap and a rearranged joined cell)", "another pair of endings ties with the first, in this ranking or in the potential's alone, so its values could have come first"], "bonding": "shortest distance across 1.52 Å (N–N, the film's atom first); contacts within 1.17 times their covalent radii and 0.7 Å of both atoms' shortest: N–N 1.2 per nm² at 1.52 Å, Al–N 5.8 per nm² at 1.78–1.84 Å, N–Si 4.6 per nm² at 1.82–1.91 Å, Al–Si 1.2 per nm² at 2.54 Å", "structure": {"cell_A": [[5.614, 0.0, 0.0], [0.0, 15.488, 0.0], [0.0, 0.0, 51.2]], "symbols": "N N N Si Si Si Si N N N N N Si Si Si Si N N N N N Si Si Si Si N N N N N N Si Si Si Si N N N N N Si Si Si Si N N N N N Si Si Si Si N N N N N N Si Si Si Si N N N N N Si Si Si Si N N N N N Si Si Si Si N N N N N N Si Si Si Si N N N N N Si Si Si Si N N N N N Si Si Si Si N N N N N N Si Si Si Si N N N N N Si Si Si Si N N N N N Si Si Si Si N N N N N N Si Si Si Si N N N N N Si Si Si Si N N N N N Si Si Si Si N N N Al Al N N Al Al N N Al Al N N Al Al N N Al Al N N Al Al N N Al Al N N Al Al N N Al Al N N Al Al N N Al Al N N Al Al N N Al Al N N Al Al N N Al Al N N Al Al N N Al Al N N Al Al N N Al Al N N Al Al N N Al Al N N Al Al N N Al Al N N Al Al N N Al Al N N Al Al N N Al Al N N Al Al N N Al Al N N Al Al N N Al Al N N Al Al N N Al Al N N Al Al N N Al Al N N Al Al N N", "substrate_atoms": 168, "positions_from_the_learned_potential_A": [[2.78, 3.97, 7.26], [0.84, 6.24, 6.67], [1.52, 1.29, 6.86], [0.68, 0.01, 7.36], [1.84, 5.33, 7.56], [1.75, 2.57, 7.87], [4.16, 3.57, 8.52], [0.14, 2.8, 8.76], [3.02, 2.41, 9.06], [5.45, 0.0, 8.91], [1.54, 5.55, 9.23], [4.27, 5.07, 9.43], [5.6, 6.18, 9.68], [5.58, 1.43, 9.95], [2.8, 5.23, 10.35], [2.79, 2.24, 10.71], [1.44, 1.18, 10.93], [4.35, 1.65, 11.21], [2.49, 3.85, 11.32], [0.18, 6.54, 11.37], [2.99, 6.52, 11.47], [1.59, 7.45, 11.83], [4.45, 6.43, 12.41], [4.45, 1.63, 12.96], [2.81, 4.09, 12.99], [4.34, 4.9, 13.23], [3.02, 2.45, 13.51], [1.64, 7.74, 13.54], [4.45, 7.74, 13.54], [0.22, 2.45, 13.56], [1.53, 4.9, 13.84], [5.61, 4.09, 14.08], [1.64, 1.63, 14.11], [1.64, 6.43, 14.66], [4.45, 7.43, 15.23], [0.22, 6.5, 15.65], [3.02, 6.54, 15.67], [5.3, 3.87, 15.77], [1.53, 1.69, 15.85], [4.34, 1.16, 16.15], [5.61, 2.3, 16.42], [5.61, 5.22, 16.81], [2.81, 1.35, 16.97], [2.81, 6.17, 17.36], [1.53, 5.03, 17.63], [4.34, 5.56, 17.93], [2.49, 7.74, 18.01], [0.22, 2.66, 18.11], [3.02, 2.63, 18.13], [1.64, 3.56, 18.54], [4.45, 2.56, 19.12], [4.45, 5.5, 19.66], [2.81, 0.22, 19.69], [4.34, 1.03, 19.94], [3.02, 6.32, 20.22], [1.64, 3.87, 20.24], [4.45, 3.87, 20.24], [0.22, 6.32, 20.26], [1.53, 1.03, 20.55], [5.61, 0.22, 20.79], [1.64, 5.5, 20.82], [1.66, 2.56, 21.39], [4.44, 3.54, 21.96], [0.23, 2.63, 22.35], [2.99, 2.71, 22.47], [5.36, 0.02, 22.54], [1.58, 5.58, 22.5], [4.39, 5.04, 22.84], [0.08, 6.13, 23.1], [0.03, 1.42, 23.59], [2.87, 5.34, 23.62], [2.79, 2.46, 24.24], [1.49, 1.28, 24.57], [4.42, 1.99, 24.67], [2.45, 4.12, 24.74], [0.38, 6.54, 24.74], [3.13, 6.75, 24.6], [1.75, 7.51, 25.29], [4.53, 6.63, 25.63], [4.46, 1.86, 26.42], [2.93, 4.37, 26.4], [4.36, 5.3, 26.6], [3.05, 2.71, 26.75], [4.48, 0.21, 26.73], [2.78, 11.72, 7.26], [0.84, 13.99, 6.67], [1.52, 9.03, 6.86], [0.68, 7.75, 7.36], [1.84, 13.07, 7.56], [1.75, 10.31, 7.87], [4.16, 11.32, 8.52], [0.14, 10.54, 8.76], [3.02, 10.15, 9.06], [5.45, 7.74, 8.91], [1.54, 13.3, 9.23], [4.27, 12.81, 9.43], [5.6, 13.92, 9.68], [5.58, 9.18, 9.95], [2.8, 12.98, 10.35], [2.79, 9.98, 10.71], [1.44, 8.93, 10.93], [4.35, 9.4, 11.21], [2.49, 11.59, 11.32], [0.18, 14.29, 11.37], [2.99, 14.26, 11.47], [1.59, 15.2, 11.83], [4.45, 14.17, 12.41], [4.45, 9.37, 12.96], [2.81, 11.84, 12.99], [4.34, 12.64, 13.23], [3.02, 10.2, 13.51], [1.64, 15.49, 13.54], [4.45, 15.49, 13.54], [0.22, 10.2, 13.56], [1.53, 12.64, 13.84], [5.61, 11.84, 14.08], [1.64, 9.37, 14.11], [1.64, 14.17, 14.66], [4.45, 15.17, 15.23], [0.22, 14.24, 15.65], [3.02, 14.28, 15.67], [5.3, 11.62, 15.77], [1.53, 9.43, 15.85], [4.34, 8.9, 16.15], [5.61, 10.05, 16.42], [5.61, 12.97, 16.81], [2.81, 9.09, 16.97], [2.81, 13.92, 17.36], [1.53, 12.77, 17.63], [4.34, 13.3, 17.93], [2.49, 15.49, 18.01], [0.22, 10.41, 18.11], [3.02, 10.37, 18.13], [1.64, 11.3, 18.54], [4.45, 10.3, 19.12], [4.45, 13.24, 19.66], [2.81, 7.97, 19.69], [4.34, 8.77, 19.94], [3.02, 14.07, 20.22], [1.64, 11.62, 20.24], [4.45, 11.62, 20.24], [0.22, 14.07, 20.26], [1.53, 8.77, 20.55], [5.61, 7.97, 20.79], [1.64, 13.24, 20.82], [1.59, 10.31, 21.32], [4.38, 11.36, 21.95], [0.14, 10.37, 22.26], [2.93, 10.45, 22.37], [5.31, 7.68, 22.43], [1.5, 13.24, 22.59], [4.31, 12.8, 22.91], [0.01, 13.93, 23.24], [5.48, 9.07, 23.32], [2.77, 13.02, 23.77], [2.68, 10.11, 24.04], [1.22, 9.11, 24.5], [4.18, 9.3, 24.4], [2.59, 11.58, 24.84], [0.19, 14.22, 24.97], [2.95, 14.43, 24.74], [1.6, 15.23, 25.5], [4.27, 14.27, 25.88], [5.17, 9.43, 25.76], [3.28, 11.48, 26.47], [3.52, 13.08, 26.89], [4.9, 10.85, 26.49], [4.92, 8.0, 26.67], [4.54, 13.5, 44.37], [3.08, 0.59, 44.37], [4.68, 15.27, 44.52], [2.94, 2.37, 44.53], [1.92, 13.38, 43.14], [0.09, 0.47, 43.14], [1.91, 15.33, 43.11], [0.1, 2.43, 43.11], [4.74, 13.4, 41.54], [2.89, 0.49, 41.53], [4.74, 15.35, 41.55], [2.89, 2.44, 41.55], [1.93, 13.4, 40.03], [0.08, 0.49, 40.03], [1.92, 15.35, 40.03], [0.1, 2.44, 40.04], [4.74, 13.4, 38.51], [2.89, 0.49, 38.51], [4.73, 15.35, 38.51], [2.9, 2.44, 38.51], [1.94, 13.4, 36.99], [0.08, 0.49, 36.99], [1.92, 15.35, 36.99], [0.1, 2.44, 36.99], [4.74, 13.4, 35.47], [2.89, 0.49, 35.46], [4.73, 15.35, 35.46], [2.9, 2.44, 35.47], [1.94, 13.4, 33.94], [0.08, 0.49, 33.94], [1.92, 15.35, 33.94], [0.1, 2.44, 33.94], [4.74, 13.39, 32.46], [2.89, 0.49, 32.42], [4.72, 15.35, 32.45], [2.89, 2.44, 32.43], [1.95, 13.37, 30.95], [0.08, 0.49, 30.97], [1.91, 15.34, 30.84], [0.07, 2.44, 30.88], [4.84, 13.39, 29.47], [2.96, 0.48, 29.37], [4.72, 15.32, 29.52], [2.83, 2.35, 29.47], [2.12, 13.53, 28.0], [0.08, 0.31, 28.03], [1.76, 15.34, 27.41], [5.59, 2.28, 27.82], [4.54, 8.33, 44.37], [3.08, 10.91, 44.37], [4.68, 10.11, 44.52], [2.94, 12.69, 44.53], [1.92, 8.22, 43.14], [0.09, 10.8, 43.14], [1.91, 10.17, 43.11], [0.1, 12.75, 43.11], [4.74, 8.23, 41.54], [2.89, 10.81, 41.53], [4.74, 10.19, 41.55], [2.89, 12.77, 41.55], [1.93, 8.23, 40.03], [0.08, 10.82, 40.03], [1.92, 10.18, 40.03], [0.1, 12.77, 40.04], [4.74, 8.24, 38.51], [2.89, 10.82, 38.51], [4.73, 10.19, 38.51], [2.9, 12.77, 38.51], [1.94, 8.24, 36.99], [0.08, 10.82, 36.99], [1.92, 10.19, 36.99], [0.1, 12.77, 36.99], [4.74, 8.24, 35.47], [2.89, 10.82, 35.46], [4.73, 10.19, 35.46], [2.9, 12.77, 35.47], [1.94, 8.24, 33.94], [0.08, 10.82, 33.94], [1.92, 10.19, 33.94], [0.1, 12.77, 33.94], [4.75, 8.23, 32.4], [2.91, 10.81, 32.42], [4.75, 10.16, 32.41], [2.92, 12.76, 32.47], [1.94, 8.23, 30.83], [0.14, 10.83, 30.92], [1.99, 10.18, 30.83], [0.14, 12.75, 31.03], [4.75, 8.3, 29.35], [3.04, 10.9, 29.38], [4.86, 10.22, 29.35], [3.04, 12.8, 29.54], [2.02, 8.33, 27.66], [0.33, 11.14, 27.96], [2.21, 10.43, 27.63], [0.46, 12.9, 28.23], [4.54, 3.17, 44.37], [3.08, 5.75, 44.37], [4.68, 4.95, 44.52], [2.94, 7.53, 44.53], [1.92, 3.06, 43.14], [0.09, 5.64, 43.14], [1.91, 5.01, 43.11], [0.1, 7.59, 43.11], [4.74, 3.07, 41.54], [2.89, 5.65, 41.53], [4.74, 5.03, 41.55], [2.89, 7.61, 41.55], [1.93, 3.07, 40.03], [0.08, 5.65, 40.03], [1.92, 5.02, 40.03], [0.1, 7.6, 40.04], [4.74, 3.07, 38.51], [2.89, 5.65, 38.51], [4.73, 5.02, 38.51], [2.9, 7.61, 38.51], [1.94, 3.07, 36.99], [0.08, 5.65, 36.99], [1.92, 5.02, 36.99], [0.1, 7.61, 36.99], [4.74, 3.07, 35.47], [2.89, 5.65, 35.46], [4.73, 5.02, 35.46], [2.9, 7.61, 35.47], [1.94, 3.07, 33.94], [0.08, 5.65, 33.94], [1.92, 5.02, 33.94], [0.1, 7.61, 33.94], [4.73, 3.08, 32.42], [2.88, 5.66, 32.39], [4.72, 5.03, 32.42], [2.9, 7.6, 32.37], [1.9, 3.07, 30.94], [0.06, 5.64, 30.89], [1.91, 5.03, 30.83], [0.1, 7.6, 30.85], [4.65, 3.01, 29.35], [2.87, 5.63, 29.26], [4.7, 4.95, 29.39], [2.9, 7.62, 29.21], [1.76, 2.83, 27.99], [0.05, 5.53, 27.89], [1.82, 4.83, 27.76], [0.13, 7.59, 27.88]], "relaxed_positions_A": [[2.78, 3.97, 7.26], [0.84, 6.24, 6.67], [1.52, 1.29, 6.86], [0.68, 0.01, 7.36], [1.84, 5.33, 7.56], [1.75, 2.57, 7.87], [4.16, 3.57, 8.52], [0.14, 2.8, 8.76], [3.02, 2.41, 9.06], [5.45, 0.0, 8.91], [1.54, 5.55, 9.23], [4.27, 5.07, 9.43], [5.6, 6.18, 9.68], [5.58, 1.43, 9.95], [2.8, 5.23, 10.35], [2.79, 2.24, 10.71], [1.44, 1.18, 10.93], [4.35, 1.65, 11.21], [2.49, 3.85, 11.32], [0.18, 6.54, 11.37], [2.99, 6.52, 11.47], [1.59, 7.45, 11.83], [4.45, 6.43, 12.41], [4.45, 1.63, 12.96], [2.81, 4.09, 12.99], [4.34, 4.9, 13.23], [3.02, 2.45, 13.51], [1.64, 7.74, 13.54], [4.45, 7.74, 13.54], [0.22, 2.45, 13.56], [1.53, 4.9, 13.84], [5.61, 4.09, 14.08], [1.64, 1.63, 14.11], [1.64, 6.43, 14.66], [4.45, 7.43, 15.23], [0.22, 6.5, 15.65], [3.02, 6.54, 15.67], [5.3, 3.87, 15.77], [1.53, 1.69, 15.85], [4.34, 1.16, 16.15], [5.61, 2.3, 16.42], [5.61, 5.22, 16.81], [2.81, 1.35, 16.97], [2.81, 6.17, 17.36], [1.53, 5.03, 17.63], [4.34, 5.56, 17.93], [2.49, 7.74, 18.01], [0.22, 2.66, 18.11], [3.02, 2.63, 18.13], [1.64, 3.56, 18.54], [4.45, 2.56, 19.12], [4.45, 5.5, 19.66], [2.81, 0.22, 19.69], [4.34, 1.03, 19.94], [3.02, 6.32, 20.22], [1.64, 3.87, 20.24], [4.45, 3.87, 20.24], [0.22, 6.32, 20.26], [1.53, 1.03, 20.55], [5.61, 0.22, 20.79], [1.64, 5.5, 20.82], [1.65, 2.56, 21.39], [4.44, 3.54, 21.96], [0.23, 2.63, 22.36], [2.99, 2.71, 22.47], [5.37, 0.02, 22.54], [1.59, 5.58, 22.51], [4.39, 5.04, 22.84], [0.08, 6.13, 23.11], [0.03, 1.41, 23.59], [2.87, 5.34, 23.62], [2.79, 2.46, 24.24], [1.49, 1.28, 24.58], [4.42, 1.99, 24.68], [2.47, 4.13, 24.76], [0.37, 6.53, 24.75], [3.12, 6.75, 24.61], [1.73, 7.51, 25.31], [4.52, 6.65, 25.64], [4.46, 1.86, 26.43], [2.94, 4.38, 26.42], [4.36, 5.31, 26.62], [3.07, 2.73, 26.78], [4.47, 0.21, 26.74], [2.78, 11.72, 7.26], [0.84, 13.99, 6.67], [1.52, 9.03, 6.86], [0.68, 7.75, 7.36], [1.84, 13.07, 7.56], [1.75, 10.31, 7.87], [4.16, 11.32, 8.52], [0.14, 10.54, 8.76], [3.02, 10.15, 9.06], [5.45, 7.74, 8.91], [1.54, 13.3, 9.23], [4.27, 12.81, 9.43], [5.6, 13.92, 9.68], [5.58, 9.18, 9.95], [2.8, 12.98, 10.35], [2.79, 9.98, 10.71], [1.44, 8.93, 10.93], [4.35, 9.4, 11.21], [2.49, 11.59, 11.32], [0.18, 14.29, 11.37], [2.99, 14.26, 11.47], [1.59, 15.2, 11.83], [4.45, 14.17, 12.41], [4.45, 9.37, 12.96], [2.81, 11.84, 12.99], [4.34, 12.64, 13.23], [3.02, 10.2, 13.51], [1.64, 15.49, 13.54], [4.45, 15.49, 13.54], [0.22, 10.2, 13.56], [1.53, 12.64, 13.84], [5.61, 11.84, 14.08], [1.64, 9.37, 14.11], [1.64, 14.17, 14.66], [4.45, 15.17, 15.23], [0.22, 14.24, 15.65], [3.02, 14.28, 15.67], [5.3, 11.62, 15.77], [1.53, 9.43, 15.85], [4.34, 8.9, 16.15], [5.61, 10.05, 16.42], [5.61, 12.97, 16.81], [2.81, 9.09, 16.97], [2.81, 13.92, 17.36], [1.53, 12.77, 17.63], [4.34, 13.3, 17.93], [2.49, 15.49, 18.01], [0.22, 10.41, 18.11], [3.02, 10.37, 18.13], [1.64, 11.3, 18.54], [4.45, 10.3, 19.12], [4.45, 13.24, 19.66], [2.81, 7.97, 19.69], [4.34, 8.77, 19.94], [3.02, 14.07, 20.22], [1.64, 11.62, 20.24], [4.45, 11.62, 20.24], [0.22, 14.07, 20.26], [1.53, 8.77, 20.55], [5.61, 7.97, 20.79], [1.64, 13.24, 20.82], [1.59, 10.31, 21.33], [4.38, 11.36, 21.95], [0.14, 10.37, 22.26], [2.93, 10.44, 22.37], [5.33, 7.68, 22.43], [1.5, 13.24, 22.59], [4.31, 12.8, 22.92], [0.01, 13.93, 23.24], [5.48, 9.08, 23.32], [2.77, 13.02, 23.78], [2.68, 10.1, 24.04], [1.22, 9.12, 24.51], [4.18, 9.3, 24.41], [2.6, 11.58, 24.85], [0.18, 14.22, 24.97], [2.95, 14.42, 24.75], [1.59, 15.23, 25.51], [4.26, 14.27, 25.89], [5.18, 9.44, 25.77], [3.28, 11.47, 26.47], [3.52, 13.07, 26.91], [4.91, 10.85, 26.5], [4.93, 8.01, 26.69], [4.54, 13.49, 44.4], [3.08, 0.59, 44.39], [4.68, 15.27, 44.55], [2.94, 2.36, 44.55], [1.92, 13.38, 43.16], [0.09, 0.47, 43.16], [1.91, 15.33, 43.13], [0.1, 2.42, 43.13], [4.74, 13.39, 41.56], [2.89, 0.48, 41.56], [4.73, 15.35, 41.58], [2.89, 2.44, 41.58], [1.93, 13.39, 40.06], [0.08, 0.49, 40.06], [1.92, 15.34, 40.06], [0.1, 2.44, 40.06], [4.74, 13.39, 38.54], [2.89, 0.49, 38.53], [4.73, 15.35, 38.53], [2.9, 2.44, 38.54], [1.94, 13.39, 37.01], [0.08, 0.49, 37.01], [1.92, 15.35, 37.01], [0.1, 2.44, 37.01], [4.74, 13.39, 35.49], [2.89, 0.49, 35.49], [4.73, 15.35, 35.49], [2.9, 2.44, 35.49], [1.94, 13.39, 33.97], [0.08, 0.49, 33.96], [1.92, 15.35, 33.96], [0.1, 2.44, 33.97], [4.74, 13.39, 32.48], [2.89, 0.49, 32.43], [4.72, 15.35, 32.47], [2.89, 2.44, 32.45], [1.95, 13.37, 30.96], [0.08, 0.49, 30.98], [1.91, 15.34, 30.87], [0.07, 2.44, 30.9], [4.85, 13.39, 29.49], [2.95, 0.47, 29.38], [4.73, 15.32, 29.54], [2.83, 2.35, 29.49], [2.12, 13.52, 28.01], [0.08, 0.31, 28.03], [1.76, 15.33, 27.41], [5.6, 2.28, 27.83], [4.54, 8.33, 44.4], [3.08, 10.91, 44.39], [4.68, 10.11, 44.55], [2.94, 12.69, 44.55], [1.92, 8.22, 43.16], [0.09, 10.8, 43.16], [1.91, 10.17, 43.13], [0.1, 12.75, 43.13], [4.74, 8.23, 41.56], [2.89, 10.81, 41.56], [4.73, 10.18, 41.58], [2.89, 12.76, 41.58], [1.93, 8.23, 40.06], [0.08, 10.81, 40.06], [1.92, 10.18, 40.06], [0.1, 12.76, 40.06], [4.74, 8.23, 38.54], [2.89, 10.81, 38.53], [4.73, 10.18, 38.53], [2.9, 12.76, 38.54], [1.94, 8.23, 37.01], [0.08, 10.81, 37.01], [1.92, 10.18, 37.01], [0.1, 12.76, 37.01], [4.74, 8.23, 35.49], [2.89, 10.81, 35.49], [4.73, 10.18, 35.49], [2.9, 12.76, 35.49], [1.94, 8.23, 33.97], [0.08, 10.81, 33.96], [1.92, 10.18, 33.96], [0.1, 12.76, 33.97], [4.75, 8.23, 32.42], [2.91, 10.81, 32.43], [4.75, 10.16, 32.43], [2.92, 12.76, 32.49], [1.94, 8.23, 30.84], [0.14, 10.83, 30.94], [1.99, 10.18, 30.85], [0.14, 12.75, 31.06], [4.74, 8.3, 29.36], [3.04, 10.91, 29.39], [4.85, 10.22, 29.37], [3.05, 12.81, 29.56], [2.0, 8.33, 27.69], [0.33, 11.14, 27.98], [2.2, 10.42, 27.65], [0.46, 12.9, 28.26], [4.54, 3.17, 44.4], [3.08, 5.75, 44.39], [4.68, 4.94, 44.55], [2.94, 7.52, 44.55], [1.92, 3.05, 43.16], [0.09, 5.63, 43.16], [1.91, 5.0, 43.13], [0.1, 7.58, 43.13], [4.74, 3.07, 41.56], [2.89, 5.65, 41.56], [4.73, 5.02, 41.58], [2.89, 7.6, 41.58], [1.93, 3.07, 40.06], [0.08, 5.65, 40.06], [1.92, 5.02, 40.06], [0.1, 7.6, 40.06], [4.74, 3.07, 38.54], [2.89, 5.65, 38.53], [4.73, 5.02, 38.53], [2.9, 7.6, 38.54], [1.94, 3.07, 37.01], [0.08, 5.65, 37.01], [1.92, 5.02, 37.01], [0.1, 7.6, 37.01], [4.74, 3.07, 35.49], [2.89, 5.65, 35.49], [4.73, 5.02, 35.49], [2.9, 7.6, 35.49], [1.94, 3.07, 33.97], [0.08, 5.65, 33.96], [1.92, 5.02, 33.96], [0.1, 7.6, 33.97], [4.73, 3.07, 32.45], [2.88, 5.66, 32.41], [4.72, 5.02, 32.44], [2.9, 7.6, 32.39], [1.9, 3.07, 30.96], [0.06, 5.64, 30.91], [1.91, 5.03, 30.85], [0.09, 7.59, 30.87], [4.65, 3.01, 29.37], [2.87, 5.63, 29.27], [4.69, 4.95, 29.42], [2.89, 7.62, 29.24], [1.76, 2.83, 28.01], [0.04, 5.54, 27.91], [1.81, 4.83, 27.78], [0.13, 7.59, 27.91]], "largest_force_eV_per_A": 0.076}, "notes_on_the_results": {"warnings": ["Si₃N₄'s bare levels, and so the dipole, are those of its partly filled plane, and may be far from a real surface's. So may the line-up, where the crystals hardly bond.", "The joined cell has rearranged, moving an atom of N in Si₃N₄ by 2.0 Å, and another search could end elsewhere.", "Alone, the slab of Si₃N₄ has rearranged, moving an atom of N by 1.2 Å. Its bare levels are that slab's, and the work is measured against it."]}, "run_times": ["structure search with the learned potential PET-MAD and D3 (312 atoms): 1,015 s on 16 vCPUs (AMD EPYC).", "r²SCAN+rVV10 potentials and edges of a bulk crystal in our DFT code, 2 runs (4 to 28 atoms): 4 to 8 s each on 16 vCPUs (AMD EPYC).", "HSE06 band edges of a bulk crystal in our DFT code, 2 runs (4 to 28 atoms): 8 to 12 s each on 16 vCPUs (AMD EPYC, Intel Xeon).", "r²SCAN+rVV10 relaxation of a slab in our DFT code, 5 runs (144 to 312 atoms): 96 to 1,516 s each on 16 vCPUs (AMD EPYC).", "r²SCAN+rVV10 single point of a slab in our DFT code, 5 runs (144 to 312 atoms): 56 to 248 s each on 16 vCPUs (AMD EPYC, Intel Xeon)."]}